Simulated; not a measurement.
{"film": "amorphous InGaZnO₄", "defect": "an added N₂ molecule", "series": "N₂ molecules in amorphous InGaZnO₄, from site to site", "method": "Plane-wave PAW DFT in our DFT code, at the one k-point (¼, ¼, ¼) and at the film's own fixed lattice. r²SCAN found the structures, with the middle of a smooth cutoff at 330 eV in the searches and then at 540 eV. HSE06, DD-PBE0 and HISS are single points at those structures, at 510 eV. DD-PBE0 has 1/ε∞ = 0.276 of exact exchange, by the film's calculated ε∞, and HISS is a double range-separated hybrid. An even number of electrons was relaxed without spin, and then tested for a lower magnetic state in r²SCAN, but not in the hybrids. \"HSE06, relaxed\" is no single point, but has each structure converged again in HSE06. At each charge DFT relaxed starting structures about the site. Where a first round of those gave a form of the wanted sort, with an even number of electrons, a learned potential proposed more. The lowest form of that sort was taken, which needn't be the lowest in the cell. Where hops were searched, it then settled, step by step, into any lower minimum that it reaches with its charge kept, either over less than 0.2 eV or, if that minimum is no hop away, by a way no higher than its lowest hop. The film wasn't annealed about it. Only whole, neutral N₂ was searched. The first starts lay within about 3.5 Å of the chosen O, and were followed wherever they relaxed to. No dispersion correction was added, which would lower a molecule's energy in the film. Its turning and rattling are treated as harmonic vibrations, which is crude in a wide void. A formation energy counts from the free molecule at rest. The edges are from a 2×2×2 mesh through Γ. Electrons that spread over more than a quarter of the atoms are the band's, and give no value. Atoms' charges and spins, lengths and harmonic wavenumbers are r²SCAN's, the last with all but the defect's own atoms held. A free energy adds the ideal gases, those atoms' modes and an O₂'s spin states, less the chosen O's three modes for each O of the film that those atoms include or replace, and no other change in the film's vibrations or edges. To see whether the glass itself had relaxed, each of r²SCAN's forms was undone and relaxed, which can miss a gain. A form one hop away wasn't, and may include one. It's the end of a hop that was recorded, and others may end lower. In, Ga and Zn count as bonded to O, F or N within 2.65, 2.35 and 2.5 Å, and to Cl within 0.35 more. Two anions are bonded within 2.1 Å, or 2.3 with Cl. A metal's count of O leaves out an added O₂. Its bond to O is broken or made if it passes that length by 0.15 Å on both sides. Coordinates are in Å from the middle of the defect's anions, or from the O that has most of a lone hole, as are a form's distances to the chosen site and to other forms. The film's change leaves out any atom that is added or taken out, with its bonds.", "film's_making": "The film is modelled by 8 cubic, periodic and stoichiometric cells of 168 atoms, with no surface and no hydrogen of their own. A learned potential cooled each from a melt, at 10 K/ps from 1,900 to 700 K, at no pressure. r²SCAN relaxed the cells to zero pressure, though a cube keeps a shear stress of about 1 GPa, and aged them: it put a vacancy (neutral, and +2) or a proton at each O, or a hydride beside each metal atom, relaxed, undid that and relaxed again, and kept any form that was over 0.04 eV lower with no O–O or metal–metal bond. A wider search can still find lower ones. A sputtered or ALD film isn't made so, and its structure may differ.", "known_errors": "At 30 sites of ten such defects in three compositions, r²SCAN's search was repeated with up to twice the starts and other random shakes. Of their 55 forms, 51 kept their energy within 0.05 eV. The other four differed by 0.3 to 0.5 eV (20 to 35% of r²SCAN's mean gap), two each way, so a search can miss a lower form. In cells four times as large, relaxed again in r²SCAN at the lower cutoff and with no new search, 55 formation energies moved by 0.13 eV, and 39 levels by 0.12 (root mean squares; both about 9% of that gap). Those of charged added O, of two holes and of two trapped electrons moved by up to 0.5. At the same structures, 16 r²SCAN levels differed in VASP by 0.04 eV, and 47 formation energies by 0.08 (root mean squares; 3 and 6% of that gap).", "lab_check": "No energy or level of this defect in an amorphous film was compared with a measurement, so those and their trends with composition are unchecked.", "cell": {"atoms": "In24 Ga24 Zn24 O96", "side_Å": 12.93, "film's_density_g/cm³": 5.84}, "site": "cell 2, site 86, an O that was chosen beside its cell's widest void", "cell's_gap_eV": {"r²SCAN": 1.43, "HSE06": 2.58, "DD-PBE0": 3.53, "HISS": 3.49, "HSE06, relaxed": 2.64}, "charges": [{"charge": "0", "starting_structures": "27", "it_is": "an N₂ molecule", "bonds": ["N–N at 1.093 Å"], "its_anions": [{"atom": "N", "its_metals_(and_how_many_O_each_has)": "none", "Bader_charge_e": -0.01}, {"atom": "N", "its_metals_(and_how_many_O_each_has)": "none", "Bader_charge_e": -0.07}], "from_the_chosen_site_Å": 2.35, "film's_change": {"furthest_move": "Zn by 0.56 Å", "move_over_0.5_Å": "1 Zn", "bonds_made": "1 Ga–O and 2 Zn–O"}, "its_own_atoms'_wavenumbers_cm⁻¹": [2396, 264, 228, 171, 169, 124], "formation_energy_eV": {"r²SCAN": 1.02, "HSE06": 1.44, "DD-PBE0": 1.42, "HISS": 1.38, "HSE06, relaxed": 1.43}, "to_add_for_a_free_energy_eV": {"against": "1 bar of N₂", "100 °C": 0.6}}], "note_on_the_runs": "A run of rough relaxations has up to four, with the time of all and the steps of the longest.", "run_times": ["rough r²SCAN relaxations of a search, in our DFT code, 9 runs (168 to 170 atoms): 65 to 1,487 s each on 4 vCPUs (AMD EPYC, Intel Xeon).", "relaxations with a learned potential, and not DFT (170 atoms): 8 s on one shared H100.", "r²SCAN relaxation and single point, in our DFT code, 3 runs (168 to 170 atoms): 148 to 557 s each on 8 vCPUs (AMD EPYC, Intel Xeon).", "single points in HSE06, DD-PBE0, HISS, with the search for lower states, in our DFT code, 2 runs (168 to 170 atoms): 45 to 58 s each on one H100.", "HSE06 relaxation and single point, in our DFT code (170 atoms): 26 s on one H100.", "r²SCAN force constants by finite differences, in our DFT code, 2 runs (168 to 170 atoms): 194 to 564 s each on 8 vCPUs (AMD EPYC, Intel Xeon).", "the molecule N₂ in each method, with its modes, in our DFT code (2 atoms): 578 s on 8 vCPUs (Intel Xeon).", "HSE06 relaxation and single point, in our DFT code (168 atoms): 28 s on one H200.", "single points in r²SCAN, HSE06, DD-PBE0, HISS, with the search for lower states, in our DFT code (168 atoms): 114 s on one H200.", "single points in HSE06, with the search for lower states, in our DFT code (168 atoms): 34 s on one H200."]}